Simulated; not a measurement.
{"formula": "Zr3Ti2In3", "space_group": "P6_3/mcm", "property": "magnetic ground state among collinear orders", "method": {"name": "r²SCAN", "program": "dft", "known_error": "On metals with no moment on V to Ni or in an f shell in our tests, it told rightly whether a magnet has a net moment or is an antiferromagnet in 4 of 7, gave moments to 7 of 18 that have no magnetic order, and made weak magnets' moments several times too large. Its competing phases and elements may have used any of our builds. Put on one zero, their energies agreed within 0.13 meV per atom in nine of ten, but about one magnetic run in fifty ended in another state."}, "notes": ["The moments are spins alone, and a site's is that within a sphere whose radius is about 0.4 of its atom's shortest bond.", "r²SCAN can give a metal moments that are too large, or that the real one lacks, and can choose the wrong order."], "caution": "Some of these results are doubtful; see the notes after them.", "values": {"magnetic_order": "ferromagnetic", "kind_of_order_is_decided_in_this_method": false, "net_moment_μB_per_formula_unit": 1.94, "magnetisation_T": 0.13, "site_moments_μB": {"Zr": 0.03, "Ti": 0.7}, "spin_polarisation_at_fermi_level_percent": -48, "list_of_orders": [{"order": "parallel spins", "energy_meV_per_magnetic_atom": 0}, {"order": "spins opposed in none of the Ti–Ti pairs at 2.83 Å and 1/3 at 4.82 Å", "energy_meV_per_magnetic_atom": 1.7}, {"order": "spins opposed in none of the Ti–Ti pairs at 2.83 Å and 2/3 at 4.82 Å", "energy_meV_per_magnetic_atom": 2.1}, {"order": "spins opposed in none of the Ti–Ti pairs at 2.83 Å and all at 4.82 Å", "energy_meV_per_magnetic_atom": 2.2}]}, "structure": {"cell": {"a": 8.346, "c": 5.66}, "sites": [["Zr", "6g", 0.2344, 0, 0.25], ["Ti", "4d", "1/3", "2/3", 0], ["In", "6g", 0.5961, 0, 0.25]], "relaxed_in": "r²SCAN", "starting_structure": "a guess, made by putting other elements into another crystal's structure, and relaxing or resizing it with learned potentials"}, "ground_state": {"method": "r²SCAN", "program": "dft", "energy_above_hull_meV_per_atom": 16}, "notes_on_the_results": {"notes": ["By their coarse meshes of k-points, the list's energies can be several meV off.", "The polarisation is averaged over about 0.1 eV, and is negative since it favours the minority spin.", "The magnetic order is undecided, since the lowest states are too close to rank with confidence. One of them has opposed spins and no net moment, and the values are for another.", "This is the lowest state found from 14 collinear starts. The list's distances and energies, per Ti, are from rougher runs with fewer k-points, on the structure relaxed from parallel spins. With the two compared states relaxed and with the full k-points, the best other state lies 0.5 meV per Ti higher. The list leaves out further states, from +28 up."]}}